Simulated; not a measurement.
{"formula": "Ag3BiS3", "space_group": "R3c", "property": "surface energy and band edges", "of": {"face": "(0 1 -1 2)", "terminations": ["half a plane of Ag, with Ag at 0.92 Å and S at 1.45 Å beneath it as cut", "half a plane of Ag, with Bi at 0.38 Å beneath it as cut"]}, "method": {"name": "r²SCAN on a slab", "program": "dft"}, "notes": ["The cut leaves half of one plane on each side, and a face that ends in a whole plane can have very different values.", "The slab's two sides differ, so its energy and stress are their means, and any pair of numbers is in the order of the terminations.", "The slab is bare and stoichiometric. A learned potential (PET-OMat) chose its cut.", "The values leave out spin–orbit coupling.", "The remaining notes are on the crystal's structure and ground state.", "r²SCAN puts Cu's and Ag's filled d levels too high, so such a compound's gap is typically 0.6 to 1.1 eV too narrow, and can close.", "With spin–orbit coupling a gap in r²SCAN is usually too narrow, so it needn't be nearer the real one than the gap without."], "caution": "Some of these results are doubtful; see the notes after them.", "values": {"mean_surface_energy_J_per_m2": null, "ionisation_energy_eV": null, "electron_affinity_eV": null}, "structure": {"cell": {"a": 11.275, "c": 8.705}, "sites": [["Ag", "18b", 0.0344, 0.3006, 0], ["Bi", "6a", 0, 0, 0.3194], ["S", "18b", 0.2132, 0.4414, 0.3288]], "relaxed_in": "r²SCAN", "starting_structure": "a guess, made by putting other elements into another crystal's structure, and relaxing or resizing it with learned potentials", "slab": {"atoms": 70, "thickness_A": 19.9, "surface_cell": {"a": 7.13, "b": 11.27, "gamma": 90.0}}}, "ground_state": {"method": "r²SCAN", "program": "dft", "energy_above_hull_meV_per_atom": 16, "magnetic_order": "none"}, "notes_on_the_results": {"notes": ["As cut, the slab has an electric field inside, from a polar cut or from charge that passes between its sides, and it wasn't relaxed. Another termination of this face needn't have one. Such a field tilts a slab's levels, and makes its energy depend on its thickness. So its figures are unreliable, and none is given as a value.", "The cut breaks 6.2 Ag–S (2.46 to 2.74 Å) bonds per nm², besides 5.0 Ag–Ag (3.12 Å) contacts, for the two new faces together.", "The remaining notes are on the crystal's structure and ground state.", "Another structure of this formula, one built by analogy with a form of Ag₃SbS₃, in space group P2_1/c, lies 11 meV per atom below the crystal."], "on_the_method": {"known_error": "None applies, since it gives no value."}}, "run_times": {"this_property": ["The learned potential PET-OMat, first guess at the structure, which DFT may not use (14 atoms): 13 s on 4 vCPUs (AMD EPYC).", "The learned potential PET-OMat, screening and relaxations of candidate slabs, 5 runs (at most 128 atoms): from 84 s (1 face) to 7.4 min (12 faces) on 16 vCPUs (AMD EPYC), summing to 17 min.", "r²SCAN single point, 24 runs: from 27 s (42 atoms, 9 k-points, cell with vacuum) to 16 min (140 atoms, 28 k-points, cell with vacuum) on 16 vCPUs (Intel Xeon), summing to 84 min.", "r²SCAN single point, 9 runs: from 14 s (14 atoms, 54 k-points) to 60 s (14 atoms, 120 k-points) on 4 vCPUs (Intel Xeon), summing to 4.6 min.", "r²SCAN relaxation in a fixed cell, 5 runs (cell with vacuum): from 30 s (28 atoms, 6 k-points, 8 steps) to 4.8 min (56 atoms, 6 k-points, 12 steps) on 16 vCPUs (Intel Xeon), summing to 9.6 min.", "r²SCAN single point with band energies (42 atoms, 9 k-points, bands at 20 k-points, cell with vacuum): 63 s on 16 vCPUs (Intel Xeon).", "r²SCAN single point with band energies, 2 runs (14 atoms, bands at 1 k-point): 11 s (3×3×3 k-mesh) and 17 s (54 k-points) on 4 vCPUs (Intel Xeon).", "HSE06 single point with band energies (14 atoms, 54 k-points, bands at 3 k-points): 90 s on 16 vCPUs (Intel Xeon).", "HSE06 single point (28 atoms, 4 k-points, cell with vacuum): 65 s on 16 vCPUs (Intel Xeon).", "Together these used 31 vCPU-hours.", "These runs were for 8 cuts of its faces together."]}}